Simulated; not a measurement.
{"reaction": "WF6 + cyclo[CH2SiH2CH2SiH2] → W(CH2SiH2CH2SiH2F)F5", "site": "cyclo[CH2SiH2CH2SiH2] stands for a carbosilane ring of two Si. The surface is a low-k SiOCH.", "what": "Exchange, which opens the ring. It breaks W–F and Si–C, and makes W–C and Si–F.", "about": "In area-selective deposition, unwanted growth often starts at a few sites or flaws of the surface that should stay bare. This is one first reaction at such a site, of a precursor, a fragment of one, an inhibitor, a co-reactant or a by-product. The second reactant is a small molecule that stands for one site of a surface, and its other groups only cap the bonds that would go on into the solid. It's free in the gas, so it lacks the solid's stiffness, crowding and neighbouring sites, and a cap that bends round and binds can set a value or a trend. Each molecule is taken as a monomer, though some dimerise, as many of Al's do. The entropies and rates are those of two free molecules, so they don't give a chance of sticking to a surface. The reaction was listed by rule, so the same pair may react faster in another way, and its molecules may never have been made. A complex may be held by a cap, and needn't be the lowest. Formulas show which atoms were joined at the start, and no multiple bonds.", "method": {"program": "PySCF 2.15.1, in Gaussian basis sets with density fitting. Elements beyond Kr have scalar-relativistic core potentials, and lighter ones no relativity.", "search": "The learned potential OrbMol-v2 searched each molecule's shapes, conformers and spins. It sought the path from random guesses with the bonds half made, and by drawing the free molecules together, and followed each saddle down on both sides. Isomers of one complex are taken to interconvert freely.", "structures": "The lowest few forms of each molecule and the lowest path's saddles were relaxed in ωB97X-D3(BJ), in def2-TZVP with def2-SVP on C and H. So were that path's intermediates, and the reactants' complex and the deepest one where the potential binds them by over 34 kJ/mol, in one whole spin. That functional also gave the harmonic vibrations (by finite differences), the dipoles, the Mayer bond orders and the Hirshfeld charges, whose free atoms are spherical, spin-restricted Hartree–Fock ones.", "energies": "Single points on those structures in def2-TZVPD, with no counterpoise correction. ωB97M-V is the main method, and each molecule has the spin that is lowest in it. Open shells are unrestricted, and so is a singlet saddle, pair's complex or molecule with a partly filled d shell, where ωB97X-D3(BJ) finds that lower. Those states were tested for stability only in that functional, from which the others start. The d⁰ molecules of Cr, Ru and Os were tested too, unless a doubt says otherwise, but are taken as open shells only where all four functionals prefer that by 8 kJ/mol or more, since exact exchange favours it. Other singlet molecules are restricted and untested. r²SCAN has no exact exchange, and usually puts barriers too low. Spin–orbit coupling is left out, but for the levels of free O, OH and halogen atoms, which are from separate first-order PBE0 runs in our DFT code.", "thermal_terms": "Ideal gases at 1 bar, of rigid rotors with unscaled harmonic vibrations, each in one conformer. The entropy of modes under about 100 cm⁻¹ is damped by Grimme's formula. All the methods share these terms.", "rates": "Transition-state theory from the free reactants over each saddle, with Eckart's tunnelling. That is in series with their meeting, as hard spheres 5 Å across, and with the products' parting, by detailed balance with such a meeting (or for a single product, with its falling apart at kT/h). They're forward rates, in the limit of high pressure, with any complex in a steady state. An error of 10 kJ/mol changes one eightfold at 300 °C. The shared entropies' error can be tenfold too, and isn't in the spread."}, "known_errors": ["Against measurements on small molecules, ωB97M-V missed three of our five marks. Its reaction enthalpies are off by 7 kJ/mol on average (8%) in 27 cases with no transition metal, which passed, and by 20 (24%) in 14 with one, which missed. Its 16 rates of abstraction are off threefold on average, which passed. Its 12 other rates are off twentyfold, and their changes between like cases by 106%, which missed. The worst are its only two of transition metals: Ti(NMe2)4 with NH3 is ten million times too slow, for no known reason, and Fe(CO)4 with H2, which changes spin, 20,000 times too fast. Its 20 activation energies are off by 7 kJ/mol (42%), which missed. In that order CCSD(T), which lacks that Ti case, is off by 6%, 16%, elevenfold, eightfold and 21%. Four more cases have no calculated rate. Nearly all the rates are of silanes and germanes, and none is of Mo, W, Ru, Rh or Ir, nor of an exchange between centres, a silylation, an addition to an oxo or a transfer of O.", "In 47 random cases with a rate, most of them small, a separate search from other random starts gave one over ten times higher in 1 (2%), by 300,000 times, and over ten times lower in 2.", "DFT refines only the potential's lowest saddle for a stage, unless that fails. ", "No site's model was checked against a measurement on a surface. So a small difference between two sites may be chance."], "molecules": {"WF6": {"spin": "singlet", "reacting_bonds": ["W–F 1.84 Å, order 1.09"], "charges_e": ["W +0.99"], "dipole_D": 0.0, "symmetry_number": 24}, "cyclo[CH2SiH2CH2SiH2]": {"spin": "singlet", "reacting_bonds": ["Si–C 1.89 Å, order 1.03"], "charges_e": ["Si +0.34"], "dipole_D": 0.4, "symmetry_number": 2}, "W(CH2SiH2CH2SiH2F)F5": {"spin": "singlet", "reacting_bonds": ["W–C 2.08 Å, order 1.10", "Si–F 1.61 Å, order 1.03"], "charges_e": ["W +0.92", "Si +0.42"], "dipole_D": 2.72, "symmetry_number": 1}}, "the_parted_bond_in_the_product": "W–F 4.46 Å, order 0.00", "reaction_enthalpy_at_298_K_kJ_mol": {"ωB97M-V": -67.7, "PW6B95-D3(BJ)": -68.1, "PBE0-D3(BJ)": -63.5, "r²SCAN-D4": -59.4, "range": "8.7 kJ/mol, 13% of their mean size", "signs": "agree"}, "of_which_zero_point_kJ_mol": 6.8, "reaction_entropy_at_298_K_J_mol_K": -133.0, "ωB97M-V_reaction_free_energy_at_1_bar_kJ_mol": {"100 °C": -16.7, "200 °C": -1.5, "300 °C": 13.8, "400 °C": 29.2}, "paths": [{"whole_spin": "singlet", "tries": 128, "path": "The lowest found. A lower one may exist.", "stages": [{"saddle_between": "the reactants' complex and the product, by descents on the potential, whose saddle is like this one", "imaginary_mode_cm-1": "246i", "enthalpy_over_the_free_reactants_at_298_K_kJ_mol": {"ωB97M-V": 143.5, "PW6B95-D3(BJ)": 133.9, "PBE0-D3(BJ)": 147.1, "r²SCAN-D4": 144.3, "range": "13.2 kJ/mol, 9% of their mean size", "signs": "agree"}, "of_which_zero_point_kJ_mol": 8.8, "entropy_at_298_K_J_mol_K": -173.1, "parting": ["W–F 2.03 Å, order 0.59", "Si–C 2.09 Å, order 0.66"], "forming": ["W–C 2.36 Å, order 0.60", "Si–F 2.01 Å, order 0.38"], "charge_on_the_first_reactants_atoms_e": -0.11, "structure_Å": "W 0.00 0.00 0.00; F 1.72 0.00 -0.73; F -1.16 1.05 1.30; F 0.20 -0.99 1.55; F -1.75 -0.34 -0.48; F -0.22 1.44 -1.16; F 0.14 -1.66 -0.81; C -0.37 3.11 3.01; H -0.36 4.16 3.34; H -1.18 2.55 3.51; Si 1.26 2.22 3.07; H 2.44 3.09 3.23; H 1.32 1.06 3.99; C 1.29 1.53 1.24; H 1.66 0.56 1.61; H 2.09 1.95 0.62; Si -0.32 2.87 1.17; H 0.66 3.89 0.68; H -1.50 3.10 0.32"}]}], "rates": {"°C": [100, 200, 300, 400], "log10_rate_constant_cm3_per_molecule_and_s": {"ωB97M-V": [-35.6, -31.2, -28.4, -26.4], "PW6B95-D3(BJ)": [-34.3, -30.2, -27.5, -25.6], "PBE0-D3(BJ)": [-36.1, -31.6, -28.7, -26.6], "r²SCAN-D4": [-35.7, -31.3, -28.5, -26.4], "range": [1.8, 1.4, 1.2, 1.0]}, "ωB97M-V_log10_chance_per_collision": [-26.0, -21.7, -18.9, -16.9], "ωB97M-V_limited_at_300_°C_by": "a saddle", "ωB97M-V_tunnelling_factor_at_the_highest_saddle": [1.0, 1.0, 1.0, 1.0]}, "run_times": ["search over shapes, conformers and spins, with the learned potential OrbMol-v2, 3 runs (7 to 19 atoms): 21 to 122 s each on 4 vCPUs (AMD EPYC, Intel Xeon).", "ωB97X-D3(BJ) relaxations and vibrations, and single points in four functionals, in PySCF (7 atoms): 278 s on 8 vCPUs (AMD EPYC).", "ωB97X-D3(BJ) relaxations and vibrations, and single points in four functionals, in PySCF (12 atoms): 348 s on 4 vCPUs (AMD EPYC).", "ωB97X-D3(BJ) relaxations and vibrations, and single points in four functionals, in PySCF (19 atoms): 4,468 s on 16 vCPUs (AMD EPYC).", "search for a reaction's path, with the learned potential OrbMol-v2, 2 runs (19 atoms): 594 to 742 s each on 16 vCPUs (AMD EPYC).", "ωB97X-D3(BJ) saddle search and vibrations, and single points in four functionals, in PySCF (19 atoms): 1,404 s on 16 vCPUs (AMD EPYC)."]}